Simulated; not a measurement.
{"series": "Adsorption of OHx on a free monolayer of h-BN", "what_changes": "the number of H", "about": "These values are gathered from the members' own records, and the series may have further members that aren't given here. A pair of members is compared in the methods that have both. The methods disagree on it if two put it in opposite orders, each by more than any stated margin, and it's otherwise too close to tell if one is within that margin. Signs are counted likewise. A percentage is null where the mean size is within the margin. Agreement between methods doesn't show that they're right.", "quantities": [{"quantity": "adsorption energy, in eV", "methods_and_checks": ["Plane-wave PAW DFT, with one adsorbate in a periodic slab's cell. A learned potential proposed the poses, r²SCAN+rVV10 relaxed the best, and the other functionals took its lowest structure, which they relaxed again on metals and left as it was elsewhere, so another form may be lower in them. Each value is for the lowest structure found in which the adsorbate stays whole, counted from the clean slab and the free adsorbate, and is negative for binding. A member that reacted in every start, or in effect in its lowest structure, is missing. Reactions weren't searched for and no barrier was calculated, so a member with no remark on a lower product may be only metastable too. Members can also differ in their cell, as each one's coverage shows, and unlike surfaces in their slab's thickness and in how fully they're ended."], "members": [{"member": "O", "note": "0.7 per nm²; O bonded to the surface's B at 1.46 Å; its class is unchecked against measurements", "r²SCAN+rVV10": -1.61, "rev-vdW-DF2": -1.96, "RPBE-D3": -1.62, "HSE06-D3": -1.46, "ωB97M-V": -1.51}, {"member": "OH", "note": "0.7 per nm²; O bonded to the surface's B at 1.53 Å; its class is unchecked against measurements", "r²SCAN+rVV10": -0.53, "rev-vdW-DF2": -0.78, "RPBE-D3": -0.56, "HSE06-D3": -0.26, "ωB97M-V": -0.11}, {"member": "H2O", "note": "0.7 per nm²; hydrogen-bonded; its class is unchecked against measurements", "r²SCAN+rVV10": -0.15, "rev-vdW-DF2": -0.13, "RPBE-D3": -0.14, "HSE06-D3": -0.13, "ωB97M-V": -0.14}], "agreement": {"margin": 0.05, "all methods": {"on_each_member's_sign": {"agree": 3, "disagree": 0}, "on_each_pair's_order": {"agree": 2, "disagree": 0, "too_close_to_tell": 1}}, "rev-vdW-DF2 against r²SCAN+rVV10": {"on_each_member's_sign": {"agree": 3, "disagree": 0}, "on_each_pair's_order": {"agree": 3, "disagree": 0}, "mean_difference": -0.193, "mean_absolute_difference_as_percent_of_the_mean_size": 27.1, "mean_absolute_difference_in_changes_between_members_as_percent_of_their_mean_size": 25.3}, "RPBE-D3 against r²SCAN+rVV10": {"on_each_member's_sign": {"agree": 3, "disagree": 0}, "on_each_pair's_order": {"agree": 3, "disagree": 0}, "mean_difference": -0.01, "mean_absolute_difference_as_percent_of_the_mean_size": 2.2, "mean_absolute_difference_in_changes_between_members_as_percent_of_their_mean_size": 2.7}, "HSE06-D3 against r²SCAN+rVV10": {"on_each_member's_sign": {"agree": 3, "disagree": 0}, "on_each_pair's_order": {"agree": 3, "disagree": 0}, "mean_difference": 0.147, "mean_absolute_difference_as_percent_of_the_mean_size": 19.2, "mean_absolute_difference_in_changes_between_members_as_percent_of_their_mean_size": 17.1}, "ωB97M-V against r²SCAN+rVV10": {"on_each_member's_sign": {"agree": 3, "disagree": 0}, "on_each_pair's_order": {"agree": 2, "disagree": 0, "too_close_to_tell": 1}, "mean_difference": 0.177, "mean_absolute_difference_as_percent_of_the_mean_size": 23.1, "mean_absolute_difference_in_changes_between_members_as_percent_of_their_mean_size": 28.1}}}]}